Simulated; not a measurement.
{"material": "F-43m ZnTe(110) on Aea2 Si₂CN₄(100)", "family": "junctions of semiconductors and insulators", "design": {"substrate": "Si2CN4", "film": "ZnTe", "fit": 1}, "method": "One abrupt interface between two stoichiometric slabs in vacuum, at 0 K, with the film strained to the substrate. Indices are on the axes of each space group's standard setting. Each crystal was relaxed beforehand in r²SCAN+rVV10 in VASP. The learned potential PET-MAD ranked its faces and endings, and with D3 chose the arrangement, and but for magnetic metals and some other magnets set the film's thinning and inner displacements and each slab's far face, which DFT holds as they are. r²SCAN+rVV10 in our DFT code (PAW, 480 eV, dipole correction) relaxed up to 6 Å on each side of the interface, and the same atoms of each slab alone, for up to three pairs of endings. The values are those of the pair with the highest work of separation less the cost of its two cuts, which is the potential's less what the bare slabs gain in DFT. Band edges are those of the unstrained bulk crystals in HSE06, plus any spin–orbit shift from r²SCAN in VASP, lined up by the atoms' potentials in each slab's middle, and followed to the interface along any field there.", "check_against_measurements": {"summary": "The valence offsets were compared with published measurements on 103 pairs, whatever face was measured, and the conduction offsets on 40, many of them derived from measured gaps. They were 0.91 and 0.93 eV off (root mean square). Half of the valence offsets were within 0.38 eV, but 19 missed by over 1 eV, and the worst by 3.9 eV. Sorted afterwards, those with a face that is said to be made neutral by a partly filled plane, or with a warning of a field, did no better than predicting no change, and those with a gap of over 6 eV were about 1.2 eV off. The work and the dipole are unchecked. About a fifth of the library was added after this comparison: most of its magnets, ordered alloys and semimetals, every crystal of over 24 atoms, and those with Pr, Nd or a noble gas.", "properties": {"valence offset": {"bar": "missed, with a mean error in a change of 0.92 eV, against a bar of 0.35 and 1.76 for predicting no change", "least_change_taken_as_resolved": "0.95 eV"}, "conduction offset": {"bar": "missed, with a mean error in a change of 0.70 eV, against a bar of 0.35 and 1.42 for predicting no change", "least_change_taken_as_resolved": "0.95 eV"}}}, "known_limit": "Our DFT code often warns that a k-mesh, which is shifted off Γ, lacks the crystal's symmetry. For 107 bulk crystals with that warning, the HSE06 gaps were within 0.1 eV of VASP's. Its effect on the slabs is untested.", "warnings": ["Nothing tests how far the two crystals would react in time, or whether this interface could be grown. Other faces, endings or oxygen contents can give very different values."], "substrate": {"formula": "Si2CN4", "space_group": "Aea2", "lattice_lengths_A": [5.447, 13.937, 4.835], "face": "(100)", "cells_in_the_ending": 1, "outer_planes_before_relaxing": "SiN, CN₂ at 0.7 Å, SiN at 1.3 Å, SiN at 2.8 Å", "on_the_relaxed_bare_face": "each element's outermost atom lies at a depth of 0.0 Å for N, 0.4 Å for C and 0.5 Å for Si", "hse06_gap_eV": 5.77, "r2scan_rvv10_gap_without_spin_orbit_coupling_eV": 4.9, "spin_orbit_coupling_included": false, "bare_ionisation_energy_eV": 7.69, "bare_electron_affinity_eV": 1.92}, "film": {"formula": "ZnTe", "space_group": "F-43m", "lattice_lengths_A": [6.085, 6.085, 6.085], "face": "(110)", "cells_in_the_ending": 1, "outer_planes_before_relaxing": "ZnTe, ZnTe at 2.2 Å", "on_the_relaxed_bare_face": "each element's outermost atom lies at a depth of 0.0 Å for Te and 0.8 Å for Zn", "note": "The lattice lengths are the unstrained crystal's, and the bare levels the strained film's.", "hse06_gap_eV": 2.03, "r2scan_rvv10_gap_without_spin_orbit_coupling_eV": 1.83, "spin_orbit_coupling_included": true, "bare_ionisation_energy_eV": 5.35, "bare_electron_affinity_eV": 3.32}, "fit": "4 cells of ZnTe(110) on 3 of Si₂CN₄(100), with [1-12] along [011], in 101.1 Å² and 219 atoms; the film is strained by −0.8% and −2.7% in the plane and +1.4% along its normal", "values": {"valence_offset_eV": 1.19, "conduction_offset_eV": -2.54, "work_of_separation_J_per_m2": 0.49, "shortest_distance_across_A": 1.94, "interface_dipole_eV": -1.14, "alignment": "straddling (type I), with the lower conduction edge in ZnTe and the higher valence edge in ZnTe"}, "standard_errors": {}, "definitions": {"valence_offset_eV": "The film's valence edge less the substrate's.", "conduction_offset_eV": "The film's conduction edge less the substrate's.", "work_of_separation_J_per_m2": "The energy to part the interface into two relaxed slabs, with the film still strained.", "shortest_distance_across_A": "The shortest distance between an atom of the substrate and one of the film.", "interface_dipole_eV": "How far joining raises the film's levels against the substrate's, from where a common vacuum level puts them."}, "search": ["the learned potential PET-MAD, with D3's dispersion, relaxed 32 placings, and has a work of separation of 0.54 J/m² for this one", "Si₂CN₄ ends, before relaxing and in one cell of its face, in SiN, CN₂ at 0.7 Å, SiN at 1.3 Å, SiN at 2.8 Å", "ZnTe ends, before relaxing and in one cell of its face, in ZnTe, ZnTe at 2.2 Å"], "other_endings": [], "bonding": "shortest distance across 1.94 Å (Zn–N, the film's atom first); contacts within 1.17 times their covalent radii and 0.7 Å of both atoms' shortest: Zn–N 2.0 per nm² at 1.94–2.04 Å, Te–N 1.0 per nm² at 2.02 Å, Zn–Si 1.0 per nm² at 2.32 Å, Te–Si 1.0 per nm² at 2.56 Å", "structure": {"cell_A": [[-2.418, 6.968, 0.0], [-12.088, -6.968, 0.0], [0.0, 0.0, 50.4]], "symbols": "N Si N C N Si N N Si N C N Si N N Si N C N Si N N Si N C N Si N N Si N C N Si N N Si N C N Si N N Si N C N Si N N Si N C N Si N N Si N C N Si N N Si N C N Si N N Si N C N Si N N Si N C N Si N N Si N C N Si N N Si N C N Si N N Si N C N Si N N Si N C N Si N N Si N C N Si N N Si N C N Si N N Si N C N Si N N Si N C N Si N N Si N C N Si N Zn Te Zn Te Zn Te Zn Te Zn Te Zn Te Zn Te Zn Te Zn Te Zn Te Zn Te Zn Te Zn Te Zn Te Zn Te Zn Te Zn Te Zn Te Zn Te Zn Te Zn Te Zn Te Zn Te Zn Te Zn Te Zn Te Zn Te Zn Te Zn Te Zn Te Zn Te Zn Te Zn Te Zn Te Zn Te Zn Te", "substrate_atoms": 147, "positions_from_the_learned_potential_A": [[-5.57, 2.68, 6.61], [-7.06, 2.33, 7.11], [-7.78, 0.84, 7.04], [-7.54, -0.37, 7.07], [-4.99, 5.42, 7.1], [-4.86, 3.79, 7.63], [-8.01, 3.5, 7.91], [-5.57, 3.74, 9.25], [-7.25, 4.1, 9.36], [-5.11, -1.2, 9.55], [-5.05, -0.04, 9.85], [-5.06, 1.13, 10.13], [-4.83, 2.79, 10.47], [-8.0, 3.19, 10.63], [-5.57, 3.17, 11.98], [-7.25, 2.82, 12.14], [-7.53, 1.2, 12.52], [-7.5, -0.0, 12.66], [-2.69, -1.2, 12.8], [-4.83, 4.15, 13.19], [-5.57, -3.17, 13.34], [-5.57, 3.8, 14.71], [-7.25, 4.15, 14.86], [-5.11, -1.2, 15.25], [-5.08, -0.0, 15.39], [-5.11, 1.2, 15.53], [-4.83, 2.82, 15.91], [-7.99, 3.17, 16.07], [-5.57, 3.17, 17.43], [-7.25, 2.82, 17.58], [-7.53, 1.2, 17.97], [-7.5, -0.0, 18.11], [-2.69, -1.2, 18.25], [-4.83, 4.15, 18.64], [-5.57, -3.17, 18.79], [-5.57, 3.76, 20.14], [-7.25, 4.07, 20.33], [-5.1, -1.3, 20.81], [-5.06, -0.1, 20.71], [-5.08, 1.09, 20.6], [-4.82, 2.65, 21.21], [-8.0, 3.02, 21.49], [-5.52, 2.83, 22.77], [-7.19, 2.38, 22.9], [-7.36, 0.67, 22.82], [-7.12, -0.45, 23.19], [-4.57, 5.41, 23.65], [-4.79, 3.75, 24.07], [-7.88, 3.01, 24.32], [-12.82, -4.29, 6.61], [-2.22, 2.33, 7.11], [-2.95, 0.84, 7.04], [-2.7, -0.37, 7.07], [-12.24, -1.54, 7.1], [-12.11, -3.18, 7.63], [-3.17, 3.5, 7.91], [-12.83, -3.23, 9.25], [-2.42, 4.1, 9.36], [-2.69, 5.76, 9.55], [-0.22, -0.04, 9.85], [-12.32, -5.84, 10.13], [-12.08, -4.18, 10.47], [-3.16, 3.19, 10.63], [-12.82, -3.8, 11.98], [-2.41, 2.82, 12.14], [-2.69, 1.2, 12.52], [-2.66, 0.0, 12.66], [-12.36, -1.2, 12.8], [-12.08, -2.82, 13.19], [-3.15, 3.8, 13.34], [-12.82, -3.17, 14.71], [-2.41, 4.15, 14.86], [-2.69, 5.77, 15.25], [-0.24, -0.0, 15.39], [-12.36, -5.77, 15.53], [-12.08, -4.15, 15.91], [-3.15, 3.17, 16.07], [-12.82, -3.8, 17.43], [-2.41, 2.82, 17.58], [-2.69, 1.2, 17.97], [-2.66, 0.0, 18.11], [-12.36, -1.2, 18.25], [-12.08, -2.82, 18.64], [-3.15, 3.8, 18.79], [-12.81, -3.22, 20.14], [-2.41, 4.06, 20.32], [-2.69, 5.65, 20.82], [-2.6, 6.85, 20.73], [-12.24, -5.89, 20.64], [-12.05, -4.31, 21.22], [-3.15, 2.97, 21.41], [-12.85, -4.16, 22.76], [-2.42, 2.36, 22.84], [-2.62, 0.68, 22.9], [-2.41, -0.44, 23.29], [-12.3, -1.48, 23.26], [-12.09, -3.04, 23.81], [-3.17, 3.09, 24.21], [-7.99, -4.29, 6.61], [-9.48, -4.64, 7.11], [-12.62, 0.84, 7.04], [-12.38, -0.37, 7.07], [-7.4, -1.54, 7.1], [-7.27, -3.18, 7.63], [-10.42, -3.47, 7.91], [-7.99, -3.23, 9.25], [-9.67, -2.87, 9.36], [-9.94, -1.2, 9.55], [-9.89, -0.04, 9.85], [-9.9, 1.13, 10.13], [-9.67, 2.79, 10.47], [-10.42, -3.78, 10.63], [-7.99, -3.8, 11.98], [-9.66, -4.15, 12.14], [-12.36, 1.2, 12.52], [-12.33, -0.0, 12.66], [-7.53, -1.2, 12.8], [-7.25, -2.82, 13.19], [-10.41, -3.17, 13.34], [-7.99, -3.17, 14.71], [-9.66, -2.82, 14.86], [-9.94, -1.2, 15.25], [-9.91, 0.0, 15.39], [-9.94, 1.2, 15.53], [-7.25, -4.15, 15.91], [-10.41, -3.8, 16.07], [-7.99, -3.8, 17.43], [-9.66, -4.15, 17.58], [-12.36, 1.2, 17.97], [-12.33, -0.0, 18.11], [-7.53, -1.2, 18.25], [-7.25, -2.82, 18.64], [-10.41, -3.17, 18.79], [-7.98, -3.18, 20.17], [-9.66, -2.85, 20.32], [-9.94, -1.25, 20.78], [-9.93, -0.05, 20.79], [-10.0, 1.15, 20.8], [-9.69, 2.73, 21.33], [-10.41, -3.87, 21.49], [-8.0, -3.99, 22.92], [-9.69, -4.34, 23.0], [-12.31, 0.92, 23.03], [-12.27, -0.27, 23.16], [-6.87, -1.58, 23.53], [-6.92, -3.19, 24.04], [-10.57, -3.56, 24.26], [-5.02, 2.7, 43.03], [-7.64, -3.22, 43.79], [-9.05, 3.0, 41.48], [-6.59, 3.86, 41.35], [-7.81, -0.51, 39.18], [-7.77, -3.13, 39.23], [-9.03, 2.98, 37.04], [-6.58, 3.85, 37.03], [-5.41, 2.98, 34.85], [-7.79, -3.12, 34.85], [-9.03, 2.98, 32.67], [-6.58, 3.85, 32.67], [-5.45, 3.01, 30.43], [-7.82, -3.07, 30.54], [-8.96, 3.06, 28.43], [-6.58, 3.96, 28.22], [-6.38, 3.19, 25.68], [-7.89, -2.92, 26.38], [-7.44, -0.78, 43.03], [-12.48, 0.26, 43.79], [-11.47, -0.49, 41.48], [-9.0, 0.37, 41.35], [-10.23, -3.99, 39.18], [-12.61, 0.36, 39.23], [-11.45, -0.5, 37.04], [-9.0, 0.37, 37.03], [-7.82, -0.5, 34.85], [-12.62, 0.37, 34.85], [-11.45, -0.5, 32.67], [-9.0, 0.37, 32.67], [-7.75, -0.46, 30.56], [-12.67, 0.38, 30.57], [-11.42, -0.46, 28.48], [-8.99, 0.47, 28.47], [-7.36, -0.4, 26.68], [-12.25, 0.41, 26.24], [-9.86, -4.27, 43.03], [-2.81, 3.74, 43.79], [-1.8, 3.0, 41.48], [-11.42, -3.11, 41.35], [-2.98, 6.46, 39.18], [-2.94, 3.84, 39.23], [-1.78, 2.98, 37.04], [-11.42, -3.12, 37.03], [-10.24, -3.99, 34.85], [-2.95, 3.85, 34.85], [-1.78, 2.98, 32.67], [-11.42, -3.12, 32.67], [-10.24, -3.99, 30.52], [-2.94, 3.78, 30.4], [-1.62, 2.74, 28.36], [-11.38, -3.09, 28.31], [-10.24, -4.0, 26.12], [-1.95, 3.77, 25.69], [-2.6, 6.18, 43.03], [-5.22, 0.26, 43.79], [-4.22, -0.49, 41.48], [-1.75, 0.37, 41.35], [-5.4, 2.98, 39.18], [-5.36, 0.36, 39.23], [-4.2, -0.5, 37.04], [-1.75, 0.37, 37.03], [-2.99, 6.47, 34.85], [-5.37, 0.37, 34.85], [-4.2, -0.5, 32.67], [-1.75, 0.37, 32.67], [-3.01, 6.41, 30.5], [-5.31, 0.41, 30.48], [-4.36, -0.39, 28.14], [-1.72, 0.16, 28.21], [-2.41, 6.3, 26.47], [-5.22, 0.63, 25.96]], "relaxed_positions_A": [[-5.57, 2.68, 6.61], [-7.06, 2.33, 7.11], [-7.78, 0.84, 7.04], [-7.54, -0.37, 7.07], [-4.99, 5.42, 7.1], [-4.86, 3.79, 7.63], [-8.01, 3.5, 7.91], [-5.57, 3.74, 9.25], [-7.25, 4.1, 9.36], [-5.11, -1.2, 9.55], [-5.05, -0.04, 9.85], [-5.06, 1.13, 10.13], [-4.83, 2.79, 10.47], [-8.0, 3.19, 10.63], [-5.57, 3.17, 11.98], [-7.25, 2.82, 12.14], [-7.53, 1.2, 12.52], [-7.5, 0.0, 12.66], [-2.69, -1.2, 12.8], [-4.83, 4.15, 13.19], [-5.57, -3.17, 13.34], [-5.57, 3.8, 14.71], [-7.25, 4.15, 14.86], [-5.11, -1.2, 15.25], [-5.08, 0.0, 15.39], [-5.11, 1.2, 15.53], [-4.83, 2.82, 15.91], [-7.99, 3.17, 16.07], [-5.57, 3.17, 17.43], [-7.25, 2.82, 17.58], [-7.53, 1.2, 17.97], [-7.5, 0.0, 18.11], [-2.69, -1.2, 18.25], [-4.83, 4.15, 18.64], [-5.57, -3.17, 18.79], [-5.57, 3.77, 20.15], [-7.26, 4.07, 20.34], [-5.13, -1.29, 20.8], [-5.07, -0.09, 20.7], [-5.07, 1.11, 20.59], [-4.82, 2.66, 21.22], [-8.0, 3.03, 21.5], [-5.53, 2.85, 22.78], [-7.18, 2.38, 22.91], [-7.36, 0.67, 22.82], [-7.1, -0.45, 23.19], [-4.52, 5.42, 23.61], [-4.8, 3.78, 24.09], [-7.89, 2.98, 24.33], [-12.82, -4.29, 6.61], [-2.22, 2.33, 7.11], [-2.95, 0.84, 7.04], [-2.7, -0.37, 7.07], [-12.24, -1.54, 7.1], [-12.11, -3.18, 7.63], [-3.17, 3.5, 7.91], [-12.83, -3.23, 9.25], [-2.42, 4.1, 9.36], [-2.69, 5.76, 9.55], [-0.22, -0.04, 9.85], [-12.32, -5.84, 10.13], [-12.08, -4.18, 10.47], [-3.16, 3.19, 10.63], [-12.82, -3.8, 11.98], [-2.41, 2.82, 12.14], [-2.69, 1.2, 12.52], [-2.66, 0.0, 12.66], [-12.36, -1.2, 12.8], [-12.08, -2.82, 13.19], [-3.15, 3.8, 13.34], [-12.82, -3.17, 14.71], [-2.41, 4.15, 14.86], [-2.69, 5.77, 15.25], [-0.24, 0.0, 15.39], [-12.36, -5.77, 15.53], [-12.08, -4.15, 15.91], [-3.15, 3.17, 16.07], [-12.82, -3.8, 17.43], [-2.41, 2.82, 17.58], [-2.69, 1.2, 17.97], [-2.66, 0.0, 18.11], [-12.36, -1.2, 18.25], [-12.08, -2.82, 18.64], [-3.15, 3.8, 18.79], [-12.82, -3.2, 20.15], [-2.41, 4.08, 20.32], [-2.71, 5.67, 20.8], [-2.6, 6.87, 20.71], [-12.22, -5.86, 20.62], [-12.05, -4.3, 21.22], [-3.15, 2.99, 21.42], [-12.85, -4.15, 22.76], [-2.42, 2.37, 22.84], [-2.62, 0.7, 22.88], [-2.38, -0.43, 23.26], [-12.24, -1.47, 23.25], [-12.08, -3.04, 23.81], [-3.16, 3.12, 24.21], [-7.99, -4.29, 6.61], [-9.48, -4.64, 7.11], [-12.62, 0.84, 7.04], [-12.38, -0.37, 7.07], [-7.4, -1.54, 7.1], [-7.27, -3.18, 7.63], [-10.42, -3.47, 7.91], [-7.99, -3.23, 9.25], [-9.67, -2.87, 9.36], [-9.94, -1.2, 9.55], [-9.89, -0.04, 9.85], [-9.9, 1.13, 10.13], [-9.67, 2.79, 10.47], [-10.42, -3.78, 10.63], [-7.99, -3.8, 11.98], [-9.66, -4.15, 12.14], [-12.36, 1.2, 12.52], [-12.33, 0.0, 12.66], [-7.53, -1.2, 12.8], [-7.25, -2.82, 13.19], [-10.41, -3.17, 13.34], [-7.99, -3.17, 14.71], [-9.66, -2.82, 14.86], [-9.94, -1.2, 15.25], [-9.91, 0.0, 15.39], [-9.94, 1.2, 15.53], [-7.25, -4.15, 15.91], [-10.41, -3.8, 16.07], [-7.99, -3.8, 17.43], [-9.66, -4.15, 17.58], [-12.36, 1.2, 17.97], [-12.33, 0.0, 18.11], [-7.53, -1.2, 18.25], [-7.25, -2.82, 18.64], [-10.41, -3.17, 18.79], [-7.98, -3.17, 20.17], [-9.66, -2.84, 20.32], [-9.95, -1.23, 20.75], [-9.94, -0.03, 20.78], [-10.02, 1.17, 20.8], [-9.69, 2.74, 21.34], [-10.41, -3.84, 21.5], [-8.0, -3.99, 22.93], [-9.69, -4.33, 23.01], [-12.34, 0.93, 23.01], [-12.27, -0.26, 23.14], [-6.85, -1.58, 23.52], [-6.92, -3.19, 24.05], [-10.57, -3.58, 24.28], [-5.02, 2.68, 43.07], [-7.64, -3.24, 43.82], [-9.05, 2.98, 41.52], [-6.59, 3.84, 41.38], [-7.81, -0.53, 39.22], [-7.77, -3.14, 39.27], [-9.03, 2.97, 37.07], [-6.58, 3.84, 37.07], [-5.41, 2.97, 34.89], [-7.79, -3.13, 34.89], [-9.03, 2.97, 32.7], [-6.58, 3.84, 32.7], [-5.47, 2.99, 30.45], [-7.81, -3.09, 30.57], [-8.97, 3.05, 28.44], [-6.58, 3.92, 28.25], [-6.38, 3.21, 25.69], [-7.89, -2.93, 26.4], [-7.44, -0.8, 43.07], [-12.48, 0.24, 43.82], [-11.47, -0.5, 41.52], [-9.0, 0.35, 41.38], [-10.23, -4.01, 39.22], [-12.61, 0.34, 39.27], [-11.45, -0.52, 37.07], [-9.0, 0.35, 37.07], [-7.83, -0.52, 34.89], [-12.63, 0.35, 34.89], [-11.45, -0.52, 32.7], [-9.0, 0.35, 32.7], [-7.76, -0.47, 30.58], [-12.67, 0.36, 30.6], [-11.45, -0.47, 28.49], [-9.01, 0.45, 28.49], [-7.37, -0.41, 26.71], [-12.26, 0.38, 26.23], [-9.86, -4.28, 43.07], [-2.81, 3.73, 43.82], [-1.8, 2.98, 41.52], [-11.42, -3.13, 41.38], [-2.98, 6.44, 39.22], [-2.94, 3.82, 39.27], [-1.78, 2.97, 37.07], [-11.42, -3.13, 37.07], [-10.24, -4.0, 34.89], [-2.96, 3.84, 34.89], [-1.78, 2.97, 32.7], [-11.42, -3.13, 32.7], [-10.24, -4.0, 30.53], [-2.95, 3.76, 30.45], [-1.62, 2.71, 28.42], [-11.4, -3.1, 28.33], [-10.25, -4.03, 26.14], [-1.94, 3.73, 25.7], [-2.6, 6.17, 43.07], [-5.22, 0.24, 43.82], [-4.22, -0.5, 41.52], [-1.75, 0.35, 41.38], [-5.4, 2.96, 39.22], [-5.36, 0.34, 39.27], [-4.2, -0.52, 37.07], [-1.75, 0.35, 37.07], [-2.99, 6.45, 34.89], [-5.37, 0.35, 34.89], [-4.2, -0.52, 32.7], [-1.75, 0.35, 32.7], [-3.01, 6.39, 30.51], [-5.31, 0.38, 30.51], [-4.38, -0.43, 28.16], [-1.74, 0.14, 28.24], [-2.43, 6.27, 26.48], [-5.22, 0.58, 25.97]], "largest_force_eV_per_A": 0.038}, "run_times": ["structure search with the learned potential PET-MAD and D3 (219 atoms): 841 s on 16 vCPUs (AMD EPYC).", "r²SCAN+rVV10 potentials and edges of a bulk crystal in our DFT code, 2 runs (2 to 14 atoms): 4 to 5 s each on 16 vCPUs (AMD EPYC).", "HSE06 band edges of a bulk crystal in our DFT code, 2 runs (2 to 14 atoms): 16 to 26 s each on 16 vCPUs (AMD EPYC, Intel Xeon).", "r²SCAN+rVV10 relaxation of a slab in our DFT code, 3 runs (72 to 219 atoms): 43 to 406 s each on 16 vCPUs (AMD EPYC).", "r²SCAN+rVV10 single point of a slab in our DFT code, 3 runs (72 to 219 atoms): 52 to 278 s each on 16 vCPUs (AMD EPYC, Intel Xeon)."]}